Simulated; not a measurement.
{"title": "Diffusion of Ga through ZrB₂, as an interstitial", "series": ["Ga in conducting borides, oxides and phosphides, between the sites", "Guests in ZrB₂, between the sites"], "method": "Plane-wave PAW DFT in our DFT code, in a neutral periodic cell of the ideal crystal, of fixed size, at 0 K, with no zero-point energy or spin–orbit coupling. The learned potentials PET-MAD-S 1.6 and PET-OMat-S 1.0 proposed starting structures, and give none of the values. r²SCAN relaxed them with quicker settings: a 2×2×2 k-mesh, a smearing of 0.2 eV, coarser grids, larger cores for a host's late metals, and plane waves that fade out around 390 eV. r²SCAN's energies are single points at those structures, on a 5×5×5 mesh (interpolated from a coarser one) with that cutoff at 390 eV and a search for lower electronic and magnetic states, and are extrapolated from a smearing of 0.1 eV to none. PBEsol, RPBE and optB86b-vdW gave single points on the coarse mesh, with spin only where r²SCAN has moments and with those structures stretched to each one's own lattice, and take r²SCAN's correction for the mesh.", "search": "As the barrier was high, each potential led a search of its own. In the one that is kept, the potential found 18 forms and tried 115 paths between them. Over both, r²SCAN made 108 relaxations, screened the saddles that could matter by single points, and made 112 climbing-image elastic bands, from bent starts. No saddle's vibrations were calculated. The search lets the guest push out a host atom that stays near, but adds no other defect to the ideal crystal. This is diffusion through the perfect lattice, while in a real film grain boundaries are often much faster.", "definitions": "The migration barrier is the highest saddle of the lowest path found on which the guest can travel without end, over the defect's lowest form. The highest saddle over the guest's own element is the solution energy plus the barrier. The guest comes from orthorhombic (α) Ga. A relaxation volume is by how much the defect would swell the crystal at a fixed shape (which the bulk modulus also assumes), and directions are on the conventional cell's three axes.", "known_errors": "Interstitials' barriers in compounds haven't been checked against measurements. In tests, a final mesh 1.6 times as dense moved 9 barriers by 0.01 eV on average (0.4% of their size, and 0.03 eV at most), and 21 vacancies' formation energies by 0.03 eV on average (1.4% of their size, and 0.13 eV at most). Cells of twice the size moved 14 barriers by 0.09 eV on average (3.0% of their size, and 0.39 eV at most), and 12 vacancies' formation energies by 0.07 eV on average (2.3% of their size, and 0.29 eV at most). VASP in our DFT code's place moved 7 barriers by 0.01 eV on average (0.3% of their size, and 0.02 eV at most), and 4 vacancies' formation energies by 0.01 eV on average (0.3% of their size, and 0.02 eV at most). The search can miss a lower path or form. Of 53 routes that a test searched again, twice as hard and with other potentials, 4 ended with a saddle or a resting form over 0.1 eV lower, and 2 with one that much higher, by up to 23% of the barrier. ", "doubts": ["Some of these results are doubtful; see the notes after them."], "host": {"name": "ZrB₂", "structure": "AlB₂ type", "space_group": "P6/mmm (191)", "r²SCAN lattice constants, Å": [3.168, 3.168, 3.551], "r²SCAN bulk modulus, GPa": 243, "supercell": "192 sites, at least 12.67 Å from their images", "formation energy, eV per atom": {"r²SCAN": -1.07, "PBEsol": -1.08, "RPBE": -1.0, "optB86b-vdW": -1.05}, "r²SCAN mean Bader charges, e": {"Zr": 1.65, "B": -0.83}, "r²SCAN chemical potentials, in eV from the pure elements'": {"Zr-rich": {"Zr": 0.0, "B": -1.6}, "B-rich": {"Zr": -3.2, "B": 0.0}}}, "values": {"migration barrier, eV": {"r²SCAN": 4.72, "PBEsol": 4.37, "RPBE": 4.57, "optB86b-vdW": 4.5}, "solution energy, eV": {"r²SCAN": 7.86, "PBEsol": 7.94, "RPBE": 7.82, "optB86b-vdW": 7.82}, "highest saddle over the guest's own element, eV": {"r²SCAN": 12.58, "PBEsol": 12.31, "RPBE": 12.39, "optB86b-vdW": 12.31}, "directions": "That barrier is for travel in all three dimensions.", "agreement": "r²SCAN, PBEsol, RPBE and optB86b-vdW put the migration barrier from 4.37 to 4.72 eV, a spread of 7% of r²SCAN's value."}, "rates": {"about": "Each is log₁₀ of a rate in s⁻¹, as ν exp(−E/kT) with that functional's energy. ν is 4.2 THz, the frequency in a sine-shaped well of the limiting hop's r²SCAN height, length and mass. That leaves out the entropy and the number of equivalent hops, which can add two or more decades, and an error of 0.1 eV is 0.75 decades at 400 °C.", "one interstitial's passages over the highest saddle": {"100 °C": {"r²SCAN": -51.1, "PBEsol": -46.4, "RPBE": -49.0, "optB86b-vdW": -48.1}, "400 °C": {"r²SCAN": -22.7, "PBEsol": -20.1, "RPBE": -21.6, "optB86b-vdW": -21.0}, "800 °C": {"r²SCAN": -9.5, "PBEsol": -7.9, "RPBE": -8.8, "optB86b-vdW": -8.5}}}, "the lowest form, in r²SCAN": {"form": "The guest is on a site of B, 0.04 Å from its centre. Empty or shared site: B (1.8 Å from the guest). An atom of B (2.1 Å from the guest) lies off the sites, 1.43 Å from an atom of B. An atom of B (2.1 Å from the guest) lies off the sites, 1.43 Å from an atom of B.", "guest's nearest atoms' distances, Å": {"B": [2.04, 2.04, 2.1, 2.1], "Zr": [2.63, 2.63]}, "guest's moment, μB": 0.0, "relaxation volume, Å³": 23.6, "atoms around the guest (x y z from it, Å)": "B -1.77 -1.01 0.00; B -0.01 2.04 0.00; B 2.07 -0.36 0.00; B 1.35 -1.61 0.00; Zr -1.64 0.95 1.83; Zr -1.64 0.95 -1.83; Zr 1.62 1.03 -1.85; Zr 1.62 1.03 1.85; Zr -0.08 -1.92 1.85; Zr -0.08 -1.92 -1.85; B -1.61 2.79 0.00; B -3.22 0.00 0.00; B 1.58 2.83 0.00; B -1.66 -2.79 0.00; B 3.43 0.30 0.00; B 1.45 -3.12 0.00"}, "the highest saddle, in r²SCAN": {"on a hop in which": "the guest moves 3.62 Å, an atom of B moves 2.99 Å and an atom of B moves 2.21 Å", "guest's nearest atoms' distances, Å": {"B": [1.92, 2.16, 2.17], "Zr": [2.21, 2.21, 2.36]}, "guest's Bader charge, e": -0.03, "guest's Bader volume, Å³": 10.9, "guest's moment, μB": 0.0, "relaxation volume, Å³": 21.4, "atoms around the guest (x y z from it, Å)": "B 0.31 0.16 -1.88; B -1.33 -0.78 -1.52; B 0.27 0.14 2.15; Zr -1.67 1.38 0.40; Zr 0.39 -2.14 0.40; Zr 2.03 1.15 0.36; B 0.26 1.99 -1.49; B 1.86 -0.80 -1.49; B -1.33 -0.78 2.13; B 0.25 2.00 2.13; B 1.88 -0.81 2.13; B -2.92 0.16 -1.47; B -1.31 -2.63 -1.47; Zr -2.88 -1.68 0.32"}, "path": {"about": "Energies here are r²SCAN's with the quicker settings, over form A, which is the lowest with the final ones. These hops can be repeated without end, and each round advances the guest by 3.55 Å along [0 0 1] on average.", "forms": {"A": {"energy, eV": 0.0, "form": "The guest is on a site of B, 0.04 Å from its centre. Empty or shared site: B (1.8 Å from the guest). An atom of B (2.1 Å from the guest) lies off the sites, 1.43 Å from an atom of B. An atom of B (2.1 Å from the guest) lies off the sites, 1.43 Å from an atom of B."}, "B": {"energy, eV": 0.47, "form": "The guest is on a site of B, 0.02 Å from its centre. Empty or shared site: B (1.8 Å from the guest). An atom of B (2.1 Å from the guest) lies off the sites, 1.52 Å from an atom of B. An atom of B (2.1 Å from the guest) lies off the sites, 1.52 Å from an atom of B."}, "C": {"energy, eV": 1.01, "form": "The guest is on a site of B, 0.11 Å from its centre. An atom of B (2.1 Å from the guest) lies off the sites, 1.67 Å from an atom of B."}, "D": {"energy, eV": 0.71, "form": "The guest is on a site of B, 0.03 Å from its centre. Empty or shared site: B (3.5 Å from the guest). An atom of B (3.0 Å from the guest) lies off the sites, 1.46 Å from an atom of B. An atom of B (4.0 Å from the guest) lies off the sites, 1.46 Å from an atom of B."}}, "hops": [{"from": "A", "to": "B", "in which": "an atom of B moves 1.05 Å and an atom of B moves 1.04 Å", "top, eV": 0.7}, {"from": "B", "to": "C", "in which": "an atom of B moves 1.91 Å", "top, eV": 1.33}, {"from": "C", "to": "D", "in which": "the guest moves 3.62 Å, an atom of B moves 2.99 Å and an atom of B moves 2.21 Å", "top, eV": 4.66}, {"from": "D", "to": "C", "in which": "an atom of B moves 1.12 Å", "top, eV": 1.13}, {"from": "C", "to": "B", "in which": "an atom of B moves 1.91 Å", "top, eV": 1.33}, {"from": "B", "to": "A", "in which": "an atom of B moves 1.05 Å and an atom of B moves 1.04 Å", "top, eV": 0.7}]}, "notes_on_the_results": {"doubts": ["The search stopped with hops still untried that might give a lower path."]}, "run_times": ["r²SCAN relaxation of the perfect supercell, in our DFT code (192 atoms): 78 s on 16 vCPUs (AMD EPYC).", "r²SCAN single points at the full cutoff, on the fine mesh with a search for lower electronic states, and on the coarse mesh, in our DFT code (192 atoms): 706 s on 16 vCPUs (Intel Xeon).", "single points in PBEsol, RPBE, optB86b-vdW, in our DFT code (192 atoms): 275 s on 8 vCPUs (AMD EPYC).", "relaxations of a reference crystal or molecule in each functional, in our DFT code, 8 runs (2 to 36 atoms): 6 to 217 s each on 8 vCPUs (AMD EPYC, Intel Xeon).", "a search for forms and paths with the learned potential PET-OMat-S 1.0, which only proposes structures (193 atoms): 10,247 s on 8 vCPUs (AMD EPYC).", "a stretch of the search for the lowest path, which is many r²SCAN relaxations and elastic bands, in our DFT code, 3 runs (193 atoms): 415 to 2,720 s each on one H100.", "a search for forms and paths with the learned potential PET-MAD-S 1.6, which only proposes structures (193 atoms): 11,119 s on 8 vCPUs (AMD EPYC).", "r²SCAN single points at the full cutoff, on the fine mesh with a search for lower electronic states, and on the coarse mesh, in our DFT code, 3 runs (193 atoms): 30 to 37 s each on one H100.", "single points in PBEsol, RPBE, optB86b-vdW, in our DFT code (193 atoms): 19 s on one H100."]}